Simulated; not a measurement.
{"property": "how strain changes a point defect's energies", "host": "bixbyite Y2O3", "formula": "Y2O3", "defect": "F on a site of O paired with Si on a site of Y", "symbol": "F_O–Si_Y", "method": "Plane-wave PAW DFT, in a supercell of 160 sites with one k-point away from Γ, Gaussian smearing of 0.01 eV and no symmetry, at 0 K and without vibrations, dispersion or spin–orbit coupling. Each charge starts from its own lowest site, structure and spin, which a search of many sites, rebonded shapes and random moves had found in r²SCAN and HSE06, without strain and with an older build. HSE06 relaxed the atoms to 0.005 eV/Å without strain, and to 0.01 at each strain of the series. DD-r²SCAN and r²SCAN each moved the atoms again, without strain. Each method has its own lattice and elastic constants, and its cutoff's middle is 510 eV in HSE06, 570 eV in DD-r²SCAN and 570 eV in r²SCAN. DD-r²SCAN is a dielectric-dependent global hybrid on r²SCAN, whose 26.7% of exact exchange is the inverse of r²SCAN's optical permittivity. Each relaxed cell was searched for lower electronic states, with an open shell's net spin held. A strained one starts from the unstrained structure and magnetic order, so another form may come lower under strain. Dipoles come from the stress less the perfect supercell's, averaged over the defect's own symmetry. Charged formation energies have Kumagai and Oba's correction, with r²SCAN's static permittivity and its slope in the strain. Their dipoles take the band edge's own slope, in place of the program's estimated offset.", "known_error": "Against measurements, and as a share of their mean size, HSE06 missed the volumes of 12 dopants in Si, Ge, GaAs and diamond by 20% on average, the pressure shifts of 16 levels in Si, Ge, GaAs and InP by 19%, and the traceless dipoles of 6 defects in Si and diamond by 26%, with every clear sign right. Most of those levels' shifts are largely the band's own. No other host was checked, and so no oxide or nitride.", "definitions": "Strain and stress are positive in tension. The conventional cell's a lies along x and its b in the plane of x and y, and tensors are listed as xx, yy, zz, yz, xz and xy. The elastic dipole is minus the formation energy's slope in the strain, with the atoms' chemical potentials fixed. The relaxation volume is that energy's slope in the pressure, where 1 Å³ is 6.24 meV/GPa. It's the crystal's change of volume at a fixed number of sites. An atom's listed neighbours are only its nearest, and may leave out bonds that are over about a tenth longer. A charged defect's values depend on where its electrons go, and have the Fermi level tied to the valence band's top unless they name the conduction band. Where a strain splits either edge, dipoles and slopes take its mean, while the series takes the highest valence state and the lowest conduction one. Under biaxial strain the crystal is a film on the named plane with a free face, and under uniaxial stress a bar along the named direction with free sides, both by linear elasticity. Slopes are for the printed orientation under each equivalent plane or direction. The series takes at each sign the one that lowers the energy most, as if the defect could turn. Each charge is oriented and turned by itself, so the difference of two charges' printed slopes needn't be a level's. The values hold only for the printed form and its copies under the host's symmetry. Any form on an unlike site or along an unlike bond wasn't strained, though it can lie close in energy and have slopes of the other sign.", "notes": ["By the search it can also take the charge -2 and +3, at which it wasn't strained.", "All the methods share a supercell and k-point that needn't have the host's symmetry. Where an unpaired electron has nearly equal orbitals to choose from, that can pick one or turn the dipole."], "host_crystal": {"space_group": "Ia-3", "a_b_c_Å": {"HSE06": [10.587, 10.587, 10.587], "DD-r²SCAN": [10.566, 10.566, 10.566], "r²SCAN": [10.609, 10.609, 10.609]}, "volume_per_atom_Å3": {"HSE06": 14.83, "DD-r²SCAN": 14.75, "r²SCAN": 14.93}, "bulk_modulus_GPa": {"HSE06": 149, "DD-r²SCAN": 156, "r²SCAN": 149}, "elastic_constants_in_HSE06_GPa": {"C11": 226, "C12": 110, "C44": 76}, "band_gap_eV": {"HSE06": 5.69, "DD-r²SCAN": 6.87, "r²SCAN": 4.67}, "gap_under_pressure_meV_per_GPa": {"HSE06": 28.9, "DD-r²SCAN": 29.2, "r²SCAN": 27.2}, "dipole_to_add_per_unit_charge_for_the_conduction_band_in_HSE06_eV": [4.3, 4.3, 4.3, 0.0, 0.0, 0.0]}, "states": [{"charge": 2, "net_spin_μB": 0, "structure_in_HSE06": {"point_group_within_0.1_Å": "1", "in_words": "One Si has 4 O at 1.68 to 1.69 Å, and lies 0.34 Å from a site of Y, which in the perfect crystal has 6 neighbours at a mean 2.28 Å. One F has 3 Y at 2.25 to 2.30 Å, and lies 0.47 Å from a site of O, which in the perfect crystal has 4 neighbours at a mean 2.28 Å. The host's other largest moves are O by 0.76 Å, O by 0.73 Å, O by 0.42 Å and O by 0.36 Å.", "nearest_atoms_Å": ["F -0.91 -0.77 0.89", "Si 0.91 0.76 -0.89", "O 0.04 1.77 0.14", "O 0.03 -0.31 -1.83", "O 1.95 1.72 -1.80", "O 1.92 -0.22 0.04", "Y -1.77 1.12 1.76", "Y 0.96 -1.94 1.43", "Y -1.76 -1.90 -0.92", "O -0.89 2.31 -2.66"]}, "Bader_charges_and_volumes_in_HSE06": "Si +3.26 e and 3.1 Å³; F -0.85 e and 13.4 Å³; the perfect host's O -1.49 e and 16.2 Å³; the perfect host's Y +2.23 e and 12.8 Å³", "elastic_dipole_eV": {"HSE06": [-11.6, -9.3, -9.2, -1.0, 1.4, -1.1], "DD-r²SCAN": [-13.0, -10.7, -10.5, -1.2, 1.5, -1.0], "r²SCAN": [-12.1, -9.9, -9.9, -1.2, 1.4, -0.9]}, "relaxation_volume_Å3": {"HSE06": -10.8, "DD-r²SCAN": -11.7, "r²SCAN": -11.4}, "relaxation_volume_with_the_Fermi_level_at_the_conduction_band_Å3": {"HSE06": -1.5, "DD-r²SCAN": -2.3, "r²SCAN": -2.7}, "slopes_of_the_formation_energy": {"meV_per_%_of_biaxial_strain": {"(0 0 1)": {"HSE06": 120, "DD-r²SCAN": 131, "r²SCAN": 121}, "(0 1 0)": {"HSE06": 117, "DD-r²SCAN": 129, "r²SCAN": 120}, "(1 0 0)": {"HSE06": 71, "DD-r²SCAN": 82, "r²SCAN": 76}}, "meV_per_%_of_strain_under_uniaxial_stress": {"[1 1 0]": {"HSE06": 61, "DD-r²SCAN": 65, "r²SCAN": 60}, "[1 -1 0]": {"HSE06": 35, "DD-r²SCAN": 41, "r²SCAN": 37}, "[1 0 -1]": {"HSE06": 64, "DD-r²SCAN": 69, "r²SCAN": 65}, "[1 0 1]": {"HSE06": 30, "DD-r²SCAN": 35, "r²SCAN": 32}, "[0 1 -1]": {"HSE06": 17, "DD-r²SCAN": 19, "r²SCAN": 16}, "[0 1 1]": {"HSE06": 40, "DD-r²SCAN": 48, "r²SCAN": 45}}}}, {"charge": 0, "net_spin_μB": 0, "structure_in_HSE06": {"point_group_within_0.1_Å": "1", "in_words": "One Si lies between the sites, with 3 O at 1.70 Å. One F has 3 Y at 2.25 to 2.37 Å, and lies 0.32 Å from a site of O, which in the perfect crystal has 4 neighbours at a mean 2.28 Å. A site of Y, which in the perfect crystal has 6 neighbours at a mean 2.28 Å, is empty, with 3 O at 1.77 to 1.97 Å, 1 F at 2.57 Å and 2 O at 2.71 to 2.74 Å from its middle. The host's other largest moves are O by 0.50 Å, O by 0.42 Å, O by 0.39 Å and O by 0.36 Å.", "nearest_atoms_Å": ["Si 1.05 -0.96 -0.96", "F -1.45 1.23 0.96", "O 1.44 0.63 -1.41", "O -0.59 -1.15 -1.35", "O 1.66 -1.37 0.58", "Y -2.31 2.82 -0.38", "Y -2.27 -0.35 2.38", "Y 0.09 2.41 2.33", "O 1.84 1.50 1.47", "O -1.13 -1.97 1.51"]}, "Bader_charges_and_volumes_in_HSE06": "Si +1.91 e and 10.3 Å³; F -0.85 e and 15.8 Å³", "elastic_dipole_eV": {"HSE06": [-2.8, -0.5, -1.8, 4.7, -6.7, -4.0], "DD-r²SCAN": [-3.5, -1.3, -2.6, 4.9, -7.1, -4.3], "r²SCAN": [-3.2, -1.1, -2.3, 4.6, -6.6, -4.0]}, "relaxation_volume_Å3": {"HSE06": -1.9, "DD-r²SCAN": -2.5, "r²SCAN": -2.3}, "slopes_of_the_formation_energy": {"meV_per_%_of_biaxial_strain": {"(0 0 1)": {"HSE06": 15, "DD-r²SCAN": 22, "r²SCAN": 19}, "(0 1 0)": {"HSE06": 41, "DD-r²SCAN": 48, "r²SCAN": 44}, "(1 0 0)": {"HSE06": -4, "DD-r²SCAN": 4, "r²SCAN": 2}}, "meV_per_%_of_strain_under_uniaxial_stress": {"[1 1 0], [0 1 -1]": {"HSE06": 55, "DD-r²SCAN": 60, "r²SCAN": 56}, "[1 -1 0]": {"HSE06": -42, "DD-r²SCAN": -42, "r²SCAN": -40}, "[1 0 -1]": {"HSE06": -64, "DD-r²SCAN": -65, "r²SCAN": -61}, "[1 0 1]": {"HSE06": 97, "DD-r²SCAN": 103, "r²SCAN": 96}, "[0 1 1]": {"HSE06": -58, "DD-r²SCAN": -57, "r²SCAN": -54}}}}, {"charge": -1, "net_spin_μB": 1, "structure_in_HSE06": {"point_group_within_0.04_Å": "1", "in_words": "One F has 3 Y at 2.19 to 2.36 Å, and lies 0.82 Å from a site of O, which in the perfect crystal has 4 neighbours at a mean 2.28 Å. One Si lies between the sites, with 2 O at 1.70 to 1.72 Å. A site of Y, which in the perfect crystal has 6 neighbours at a mean 2.28 Å, is empty, with 2 O at 2.10 to 2.14 Å, 3 O at 2.61 to 2.66 Å and 1 F at 3.06 Å from its middle. The host's other largest moves are O by 0.36 Å, O by 0.34 Å and O by 0.32 Å. The largest moments, in μB, are 0.46 on Si.", "nearest_atoms_Å": ["F -1.14 -1.34 -0.96", "Si 1.00 0.48 0.24", "O 1.75 1.96 -0.15", "O 1.72 -0.12 1.68", "Y -2.28 -1.77 0.86", "Y 0.60 -1.75 -2.28", "Y -2.18 0.56 -1.90", "O -0.87 2.73 2.27", "O -1.31 -0.58 2.41", "O -1.30 2.31 -0.99"]}, "Bader_charges_and_volumes_in_HSE06": "F -0.86 e and 13.0 Å³; Si +1.10 e and 19.9 Å³", "elastic_dipole_eV": {"HSE06": [8.5, 4.1, 5.2, 4.2, -3.0, 0.0], "DD-r²SCAN": [8.1, 3.8, 4.9, 4.6, -3.1, -0.1], "r²SCAN": [7.8, 3.7, 4.7, 4.4, -3.0, 0.0]}, "relaxation_volume_Å3": {"HSE06": 6.4, "DD-r²SCAN": 5.7, "r²SCAN": 5.8}, "relaxation_volume_with_the_Fermi_level_at_the_conduction_band_Å3": {"HSE06": 1.7, "DD-r²SCAN": 1.1, "r²SCAN": 1.4}, "slopes_of_the_formation_energy": {"meV_per_%_of_biaxial_strain": {"(0 0 1)": {"HSE06": -75, "DD-r²SCAN": -70, "r²SCAN": -67}, "(0 1 0)": {"HSE06": -98, "DD-r²SCAN": -92, "r²SCAN": -88}, "(1 0 0)": {"HSE06": -10, "DD-r²SCAN": -6, "r²SCAN": -6}}, "meV_per_%_of_strain_under_uniaxial_stress": {"[1 1 0], [1 -1 0]": {"HSE06": -30, "DD-r²SCAN": -28, "r²SCAN": -27}, "[1 0 -1]": {"HSE06": -75, "DD-r²SCAN": -74, "r²SCAN": -71}, "[1 0 1]": {"HSE06": -3, "DD-r²SCAN": -1, "r²SCAN": 0}, "[0 1 -1]": {"HSE06": 47, "DD-r²SCAN": 53, "r²SCAN": 50}, "[0 1 1]": {"HSE06": -55, "DD-r²SCAN": -57, "r²SCAN": -54}}}}], "levels": [{"transition": "(+2/0)", "notes": ["These charges' lowest forms are different centres, on unlike sites, along unlike axes or with their parts exchanged. So this level and its shifts hold only if the defect can move from one to the other."], "above_the_valence_band_eV": {"HSE06": 4.32, "DD-r²SCAN": 5.12, "r²SCAN": 3.55}, "growth_of_its_distance_from_the_valence_band_meV_per_GPa": {"HSE06": 28, "DD-r²SCAN": 29, "r²SCAN": 28}, "growth_of_its_distance_from_the_conduction_band_meV_per_GPa": {"HSE06": 1, "DD-r²SCAN": 0, "r²SCAN": -1}}, {"transition": "(0/-1)", "above_the_valence_band_eV": {"HSE06": 5.08, "DD-r²SCAN": 5.79, "r²SCAN": 4.23}, "growth_of_its_distance_from_the_valence_band_meV_per_GPa": {"HSE06": 51, "DD-r²SCAN": 51, "r²SCAN": 51}, "growth_of_its_distance_from_the_conduction_band_meV_per_GPa": {"HSE06": -22, "DD-r²SCAN": -22, "r²SCAN": -24}}], "agreement_of_the_methods": "Each of the defect's volumes and slopes has 3 methods. Of the 31 that aren't close to zero, they agree on every sign, and their range is a median 10% of the largest size. They agree on the order of the charges' volumes.", "series_in_HSE06": {"hydrostatic_pressure": {"volume_change_%": [-1.5, 0.0, 1.5], "pressure_GPa": [2.31, 0.0, -2.16], "band_gap_eV": [5.75, 5.685, 5.621], "charge_+2": {"change_in_formation_energy_meV": [-156, 0, 137], "the_same_at_the_conduction_band_meV": [-26, 0, 9], "mean_distance_from_Si_to_its_4_nearest_O_Å": [1.678, 1.681, 1.684], "mean_distance_from_F_to_its_3_nearest_Y_Å": [2.26, 2.272, 2.285]}, "charge_0": {"change_in_formation_energy_meV": [-31, 0, 20], "mean_distance_from_Si_to_its_3_nearest_O_Å": [1.697, 1.701, 1.704], "mean_distance_from_F_to_its_3_nearest_Y_Å": [2.291, 2.299, 2.309]}, "charge_-1": {"change_in_formation_energy_meV": [83, 0, -92], "mean_distance_from_F_to_its_3_nearest_Y_Å": [2.244, 2.256, 2.268], "mean_distance_from_Si_to_its_2_nearest_O_Å": [1.707, 1.71, 1.712]}, "(+2/0)_between_different_centres_above_the_valence_band_eV": [4.377, 4.315, 4.257], "(0/-1)_above_the_valence_band_eV": [5.198, 5.083, 4.971]}, "biaxial_strain_on_(0 0 1)_unless_another_is_named": {"strain_%": [-2.0, -1.0, 0.0, 1.0, 2.0], "stress_GPa": [-4.82, -2.34, 0.0, 2.22, 4.31], "volume_change_per_unit_strain": 1.02, "band_gap_eV": [5.732, 5.714, 5.685, 5.617, 5.537], "rise_of_the_valence_top_beyond_its_mean_slope_meV": [33, 13, 0, 23, 56], "charge_+2": {"plane": ["(0 0 1)", "(0 0 1)", null, "(1 0 0)", "(1 0 0)"], "change_in_formation_energy_meV": [-224, -104, 0, 101, 200], "the_same_at_the_conduction_band_meV": [-130, -47, 0, -36, -96], "mean_distance_from_Si_to_its_4_nearest_O_Å": [1.676, 1.679, 1.681, 1.682, 1.683], "mean_distance_from_F_to_its_3_nearest_Y_Å": [2.252, 2.262, 2.272, 2.281, 2.29]}, "charge_0": {"plane": ["(0 1 0)", "(0 1 0)", null, "(1 0 0)", "(1 0 0)"], "change_in_formation_energy_meV": [-111, -48, 0, -8, -23], "mean_distance_from_Si_to_its_3_nearest_O_Å": [1.695, 1.698, 1.701, 1.703, 1.704], "mean_distance_from_F_to_its_3_nearest_Y_Å": [2.291, 2.295, 2.299, 2.305, 2.311]}, "charge_-1": {"plane": ["(1 0 0)", "(1 0 0)", null, "(0 1 0)", "(0 1 0)"], "change_in_formation_energy_meV": [-37, -10, 0, -130, -289], "mean_distance_from_F_to_its_3_nearest_Y_Å": [2.24, 2.248, 2.256, 2.266, 2.276], "mean_distance_from_Si_to_its_2_nearest_O_Å": [1.7, 1.705, 1.71, 1.709, 1.709]}, "(+2/0)_between_different_centres_above_the_valence_band_eV": [4.372, 4.343, 4.315, 4.261, 4.203], "(0/-1)_above_the_valence_band_eV": [5.157, 5.121, 5.083, 4.961, 4.818]}, "uniaxial_stress_along_[1 1 0]_unless_another_is_named": {"strain_%": [-1.0, 0.0, 1.0], "stress_GPa": [-1.86, 0.0, 1.8], "volume_change_per_unit_strain": 0.41, "band_gap_eV": [5.696, 5.685, 5.658], "rise_of_the_valence_top_beyond_its_mean_slope_meV": [5, 0, 8], "charge_+2": {"direction": ["[1 0 -1]", null, "[0 1 -1]"], "change_in_formation_energy_meV": [-56, 0, 30], "the_same_at_the_conduction_band_meV": [-35, 0, -25], "mean_distance_from_Si_to_its_4_nearest_O_Å": [1.68, 1.681, 1.682], "mean_distance_from_F_to_its_3_nearest_Y_Å": [2.271, 2.272, 2.271]}, "charge_0": {"direction": ["[1 0 1]", null, "[1 0 -1]"], "change_in_formation_energy_meV": [-100, 0, -67], "mean_distance_from_Si_to_its_3_nearest_O_Å": [1.698, 1.701, 1.7], "mean_distance_from_F_to_its_3_nearest_Y_Å": [2.296, 2.299, 2.299]}, "charge_-1": {"direction": ["[0 1 -1]", null, "[1 0 -1]"], "change_in_formation_energy_meV": [-56, 0, -85], "mean_distance_from_F_to_its_3_nearest_Y_Å": [2.253, 2.256, 2.266], "mean_distance_from_Si_to_its_2_nearest_O_Å": [1.705, 1.71, 1.708]}, "(+2/0)_between_different_centres_above_the_valence_band_eV": [4.293, 4.315, 4.266], "(0/-1)_above_the_valence_band_eV": [5.127, 5.083, 5.065]}}, "run_times": ["HSE06 relaxation and search for lower states of the perfect supercell, in the DFT code (160 atoms): 39 s on one H200.", "HSE06 relaxation and search for lower states, in the DFT code, 3 runs (160 atoms): 38 to 42 s each on one H100.", "HSE06 relaxations and searches for lower states under strain of the perfect supercell, in the DFT code, 4 runs (160 atoms): 66 to 134 s each on one H200.", "HSE06 relaxations and searches for lower states under strain of the perfect supercell, in the DFT code, 3 runs (160 atoms): 72 to 123 s each on one H100.", "HSE06 relaxations and searches for lower states under strain, in the DFT code, 3 runs (160 atoms): 250 to 289 s each on one H100.", "DD-r²SCAN relaxation and search for lower states of the perfect supercell, in the DFT code (160 atoms): 51 s on one H200.", "DD-r²SCAN relaxation and search for lower states, in the DFT code, 3 runs (160 atoms): 57 to 67 s each on one H100.", "r²SCAN relaxation and search for lower states of the perfect supercell, in the DFT code (160 atoms): 117 s on 16 vCPUs (AMD EPYC).", "r²SCAN relaxation and search for lower states, in the DFT code, 3 runs (160 atoms): 288 to 482 s each on 16 vCPUs (AMD EPYC 9755, Intel Xeon 6975P-C)."]}